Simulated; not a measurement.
{"title": "Diffusion of Ge through TiSi₂, as an interstitial", "series": ["Ge in silicides, between the sites", "Guests in TiSi₂, between the sites"], "method": "Plane-wave PAW DFT in our DFT code, in a neutral periodic cell of the ideal crystal, of fixed size, at 0 K, with no zero-point energy or spin–orbit coupling. The learned potential PET-OMat-S 1.0 proposed starting structures, and gives none of the values. r²SCAN relaxed them with quicker settings: a 2×2×2 k-mesh, a smearing of 0.2 eV, coarser grids, larger cores for a host's late metals, and plane waves that fade out around 390 eV. r²SCAN's energies are single points at those structures, on a 6×6×5 mesh (interpolated from a coarser one) with that cutoff at 390 eV and a search for lower electronic and magnetic states, and are extrapolated from a smearing of 0.1 eV to none. PBEsol, RPBE and optB86b-vdW gave single points on the coarse mesh, with spin only where r²SCAN has moments and with those structures stretched to each one's own lattice, and take r²SCAN's correction for the mesh.", "search": "Since a low form had been set aside, a wider search let a displaced atom go about 5.9 Å from the guest, in place of 4.7. That one isn't kept. In the one that is, the potential found 17 forms and tried 124 paths between them. Over all the searches, r²SCAN made 49 relaxations, screened the saddles that could matter by single points, and made 47 climbing-image elastic bands, from bent starts. No saddle's vibrations were calculated. The search lets the guest push out a host atom that stays near, but adds no other defect to the ideal crystal. This is diffusion through the perfect lattice, while in a real film grain boundaries are often much faster.", "definitions": "The migration barrier is the highest saddle of the lowest path found on which the guest can travel without end, over the defect's lowest form. The highest saddle over the guest's own element is the solution energy plus the barrier. The guest comes from diamond-cubic Ge. A relaxation volume is by how much the defect would swell the crystal at a fixed shape (which the bulk modulus also assumes), and directions are on the conventional cell's three axes.", "known_errors": "Interstitials' barriers in compounds haven't been checked against measurements. In tests, a final mesh 1.6 times as dense moved 9 barriers by 0.01 eV on average (0.4% of their size, and 0.03 eV at most), and 21 vacancies' formation energies by 0.03 eV on average (1.4% of their size, and 0.13 eV at most). Cells of twice the size moved 14 barriers by 0.09 eV on average (3.0% of their size, and 0.39 eV at most), and 12 vacancies' formation energies by 0.07 eV on average (2.3% of their size, and 0.29 eV at most). VASP in our DFT code's place moved 7 barriers by 0.01 eV on average (0.3% of their size, and 0.02 eV at most), and 4 vacancies' formation energies by 0.01 eV on average (0.3% of their size, and 0.02 eV at most). The search can miss a lower path or form. Of 53 routes that a test searched again, twice as hard and with other potentials, 4 ended with a saddle or a resting form over 0.1 eV lower, and 2 with one that much higher, by up to 23% of the barrier. ", "host": {"name": "TiSi₂", "structure": "the C54 phase", "space_group": "Fddd (70)", "r²SCAN lattice constants, Å": [4.779, 8.227, 8.523], "r²SCAN bulk modulus, GPa": 151, "supercell": "96 sites, at least 11.85 Å from their images", "formation energy, eV per atom": {"r²SCAN": -0.53, "PBEsol": -0.67, "RPBE": -0.52, "optB86b-vdW": -0.55}, "r²SCAN mean Bader charges, e": {"Ti": 1.25, "Si": -0.62}, "r²SCAN chemical potentials, in eV from the pure elements'": {"Ti-rich": {"Ti": 0.0, "Si": -0.79}, "Si-rich": {"Ti": -1.59, "Si": 0.0}}}, "values": {"migration barrier, eV": {"r²SCAN": 0.65, "PBEsol": 0.65, "RPBE": 0.68, "optB86b-vdW": 0.65}, "solution energy, eV": {"r²SCAN": 2.65, "PBEsol": 2.65, "RPBE": 2.65, "optB86b-vdW": 2.56}, "highest saddle over the guest's own element, eV": {"r²SCAN": 3.3, "PBEsol": 3.3, "RPBE": 3.33, "optB86b-vdW": 3.22}, "directions": "That barrier is for travel along [1 0 0] or any equivalent.", "migration barrier in all three dimensions, eV": {"r²SCAN": 0.94, "PBEsol": 0.89, "RPBE": 0.88, "optB86b-vdW": 0.89}, "agreement": "r²SCAN, PBEsol, RPBE and optB86b-vdW put the migration barrier from 0.65 to 0.68 eV, a spread of 5% of r²SCAN's value."}, "rates": {"about": "Each is log₁₀ of a rate in s⁻¹, as ν exp(−E/kT) with that functional's energy. ν is 1.4 THz, the frequency in a sine-shaped well of the limiting hop's r²SCAN height, length and mass. That leaves out the entropy and the number of equivalent hops, which can add two or more decades, and an error of 0.1 eV is 0.75 decades at 400 °C.", "one interstitial's passages over the highest saddle": {"100 °C": {"r²SCAN": 3.4, "PBEsol": 3.4, "RPBE": 2.9, "optB86b-vdW": 3.3}, "400 °C": {"r²SCAN": 7.3, "PBEsol": 7.3, "RPBE": 7.0, "optB86b-vdW": 7.3}, "800 °C": {"r²SCAN": 9.1, "PBEsol": 9.1, "RPBE": 8.9, "optB86b-vdW": 9.1}}}, "the lowest form, in r²SCAN": {"form": "The guest is on a site of Si, 0.01 Å from its centre. Empty or shared site: Si (2.7 Å from the guest). An atom of Si (3.3 Å from the guest) lies off the sites, 2.24 Å from an atom of Si. An atom of Si (3.3 Å from the guest) lies off the sites, 2.24 Å from an atom of Si.", "guest's nearest atoms' distances, Å": {"Si": [2.55, 2.55, 2.82, 2.82, 3.2, 3.2, 3.23, 3.23, 3.31, 3.32], "Ti": [2.58, 2.58, 2.78, 2.78, 2.8]}, "guest's Bader charge, e": -0.62, "guest's Bader volume, Å³": 17.4, "guest's moment, μB": 0.0, "relaxation volume, Å³": 20.3, "atoms around the guest (x y z from it, Å)": "Si -1.22 -0.63 2.15; Si 1.22 -0.63 -2.15; Ti 1.20 0.79 2.14; Ti -1.20 0.79 -2.14; Ti 2.46 -1.28 0.01; Ti -2.46 -1.28 -0.01; Ti 0.00 2.80 0.00; Si 2.40 1.49 0.00; Si -2.40 1.49 0.00; Si -1.20 2.07 2.13; Si 1.20 2.07 -2.13; Si 1.38 -1.74 2.35; Si -1.38 -1.74 -2.35; Si 0.93 -3.12 0.63; Si -0.94 -3.12 -0.63"}, "the highest saddle, in r²SCAN": {"on a hop in which": "an atom of Si moves 2.8 Å, an atom of Si moves 2.8 Å, the guest moves 2.75 Å, an atom of Si moves 1.83 Å, an atom of Si moves 1.83 Å and an atom of Si moves 1.21 Å", "guest's nearest atoms' distances, Å": {"Si": [2.28, 2.31, 2.31, 2.4], "Ti": [2.52, 2.63, 2.64, 2.8]}, "guest's Bader charge, e": -1.22, "guest's Bader volume, Å³": 17.5, "guest's moment, μB": 0.0, "relaxation volume, Å³": 21.8, "atoms around the guest (x y z from it, Å)": "Si 1.88 -0.85 -0.98; Si 0.44 1.51 1.69; Si -1.91 0.08 -1.29; Si 0.08 -1.78 1.61; Ti 1.47 1.94 -0.68; Ti -1.03 -2.32 -0.69; Ti -2.23 -0.21 1.40; Ti 0.20 -0.19 -2.79; Ti 2.60 -0.17 1.43; Si -0.99 3.23 -0.69"}, "path": {"about": "Energies here are r²SCAN's with the quicker settings, over form A, which is the lowest with the final ones. These hops can be repeated without end, and each round advances the guest by 2.39 Å along [1 0 0] on average.", "forms": {"A": {"energy, eV": 0.0, "form": "The guest is on a site of Si, 0.01 Å from its centre. Empty or shared site: Si (2.7 Å from the guest). An atom of Si (3.3 Å from the guest) lies off the sites, 2.24 Å from an atom of Si. An atom of Si (3.3 Å from the guest) lies off the sites, 2.24 Å from an atom of Si."}, "B": {"energy, eV": 0.09, "form": "The guest is on a site of Si, 0.02 Å from its centre. Empty or shared site: Si (4.2 Å from the guest). An atom of Si (4.0 Å from the guest) lies off the sites, 2.23 Å from an atom of Si. An atom of Si (4.9 Å from the guest) lies off the sites, 2.24 Å from an atom of Si."}, "C": {"energy, eV": 0.17, "form": "The guest is on a site of Si, 0.15 Å from its centre. Empty or shared site: Si (3.3 Å from the guest). An atom of Si (2.5 Å from the guest) lies off the sites, 2.24 Å from an atom of Si. An atom of Si (4.0 Å from the guest) lies off the sites, 2.22 Å from an atom of Si."}, "D": {"energy, eV": 0.11, "form": "The guest is on a site of Si, 0.03 Å from its centre. Empty or shared site: Si (4.8 Å from the guest). An atom of Si (3.9 Å from the guest) lies off the sites, 2.24 Å from an atom of Si. An atom of Si (5.8 Å from the guest) lies off the sites, 2.24 Å from an atom of Si."}}, "hops": [{"from": "A", "to": "B", "in which": "an atom of Si moves 1.6 Å, an atom of Si moves 1.48 Å, an atom of Si moves 1.18 Å and an atom of Si moves 1.06 Å", "top, eV": 0.48}, {"from": "B", "to": "C", "in which": "an atom of Si moves 1.02 Å and an atom of Si moves 0.91 Å", "top, eV": 0.18}, {"from": "C", "to": "D", "in which": "an atom of Si moves 1.58 Å, an atom of Si moves 1.43 Å, an atom of Si moves 1.04 Å and an atom of Si moves 1.03 Å", "top, eV": 0.52}, {"from": "D", "to": "D", "in which": "an atom of Si moves 2.8 Å, an atom of Si moves 2.8 Å, the guest moves 2.75 Å, an atom of Si moves 1.83 Å, an atom of Si moves 1.83 Å and an atom of Si moves 1.21 Å", "top, eV": 0.63}, {"from": "D", "to": "C", "in which": "an atom of Si moves 1.58 Å, an atom of Si moves 1.43 Å, an atom of Si moves 1.04 Å and an atom of Si moves 1.03 Å", "top, eV": 0.52}, {"from": "C", "to": "B", "in which": "an atom of Si moves 1.02 Å and an atom of Si moves 0.91 Å", "top, eV": 0.18}, {"from": "B", "to": "A", "in which": "an atom of Si moves 1.6 Å, an atom of Si moves 1.48 Å, an atom of Si moves 1.18 Å and an atom of Si moves 1.06 Å", "top, eV": 0.48}]}, "run_times": ["r²SCAN relaxation of the perfect supercell, in our DFT code (96 atoms): 31 s on 16 vCPUs (AMD EPYC).", "r²SCAN single points at the full cutoff, on the fine mesh with a search for lower electronic states, and on the coarse mesh, in our DFT code, 7 runs (96 to 97 atoms): 266 to 618 s each on 16 vCPUs (AMD EPYC, AMD EPYC 9755, Intel Xeon).", "single points in PBEsol, RPBE, optB86b-vdW, in our DFT code, 2 runs (96 to 97 atoms): 50 to 577 s each on 8 vCPUs (AMD EPYC).", "relaxations of a reference crystal or molecule in each functional, in our DFT code, 8 runs (2 to 8 atoms): 5 to 85 s each on 8 vCPUs (AMD EPYC).", "a search for forms and paths with the learned potential PET-OMat-S 1.0, which only proposes structures, 2 runs (97 atoms): 1,126 to 1,646 s each on 8 vCPUs (AMD EPYC, Intel Xeon).", "a stretch of the search for the lowest path, which is many r²SCAN relaxations and elastic bands, in our DFT code, 9 runs (97 atoms): 801 to 3,514 s each on 16 vCPUs (AMD EPYC, Intel Xeon)."]}